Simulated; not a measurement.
{"series": "On the (10-14) face of a dichloride of the CdCl₂ type, a metal atom takes 2 PF₃", "what_changes": "the compound", "about": "These values are gathered from the members' own records, and the series may have further members that aren't given here. A pair of members is compared in the methods that have both. The methods disagree on it if two put it in opposite orders, each by more than any stated margin, and it's otherwise too close to tell if one is within that margin. Signs are counted likewise. A percentage is null where the mean size is within the margin. Agreement between methods doesn't show that they're right.", "quantities": [{"quantity": "the energy to take up the last ligand, in eV", "methods_and_checks": ["A model of a step in thermal atomic layer etching. Materials and reagents are varied systematically, so this pair needn't be a known or workable etch. Each value is the energy of its equation's right side less the left, so a large positive one is a very unfavourable step. What isn't in square brackets is a gas. Each gas is the one written molecule, though some would condense or form dimers, as those of Al and Ga do strongly. Plane-wave PAW DFT, with no zero-point terms. Learned potentials proposed the structures, r²SCAN+rVV10 converged them, and any other method is a single point on those. RPBE has no dispersion term, so can put a state that dispersion binds, as it does a large adsorbed molecule, far too high. This sort of step hasn't been checked against measurements on surfaces. With two or more ligands on the atom, one search alone can miss a far lower form. "], "members": [{"member": "MgCl₂", "note": "[Mg with 1 PF₃] + PF₃ → [Mg with 2 PF₃]. In r²SCAN+rVV10 the last PF₃'s uptake costs energy. Only forms that hold it on this Mg atom were counted, so that state may be a forced one, whose energy includes the cost of opening the site, or a lower form was missed. The bonds that tie the atom to the surface fall from 5 to 4. By a learned potential, the surface with 2 PF₃ on its Mg atom is metastable by about 0.9 eV.", "r²SCAN+rVV10": 0.44, "HSE06-D3(BJ)": 0.57, "rev-vdW-DF2": 0.57, "RPBE": 0.69, "ωB97M-V": 0.64}, {"member": "MnCl₂", "note": "[Mn with 1 PF₃] + PF₃ → [Mn with 2 PF₃]. With 2 PF₃, 1 of the surface's own Cl has gone to a new site, and that state's energy includes this, on which the methods can differ much. In r²SCAN+rVV10 the last PF₃'s uptake costs energy. Only forms that hold it on this Mn atom were counted, so that state may be a forced one, whose energy includes the cost of opening the site, or a lower form was missed. The bonds that tie the atom to the surface fall from 5 to 4. By a learned potential, the surface with 2 PF₃ on its Mn atom is metastable by about 0.8 eV.", "r²SCAN+rVV10": 0.24, "HSE06-D3(BJ)": 0.39, "rev-vdW-DF2": 0.4, "RPBE": 0.85, "ωB97M-V": 0.47}, {"member": "NiCl₂", "note": "[Ni with 1 PF₃] + PF₃ → [Ni with 2 PF₃]. With 2 PF₃, a form with a ligand on a neighbouring atom may lie lower. In r²SCAN+rVV10 another spin of the surface lies within 0.3 eV, which the other methods didn't calculate and may prefer. With 2 PF₃, 1 of the surface's own Cl has gone to a new site, and that state's energy includes this, on which the methods can differ much. In r²SCAN+rVV10 the last PF₃'s uptake costs energy. Only forms that hold it on this Ni atom were counted, so that state may be a forced one, whose energy includes the cost of opening the site, or a lower form was missed. The bonds that tie the atom to the surface fall from 5 to 4.", "r²SCAN+rVV10": 0.29, "HSE06-D3(BJ)": 0.54, "rev-vdW-DF2": 0.5, "RPBE": 1.05, "ωB97M-V": 0.61}], "agreement": {"margin": 0.03, "all methods but RPBE": {"on_each_member's_sign": {"agree": 3, "disagree": 0}, "on_each_pair's_order": {"agree": 2, "disagree": 0, "too_close_to_tell": 1}}, "all methods": {"on_each_member's_sign": {"agree": 3, "disagree": 0}, "on_each_pair's_order": {"agree": 1, "disagree": 2}}, "HSE06-D3(BJ) against r²SCAN+rVV10": {"on_each_member's_sign": {"agree": 3, "disagree": 0}, "on_each_pair's_order": {"agree": 2, "disagree": 0, "too_close_to_tell": 1}, "mean_difference": 0.177, "mean_absolute_difference_as_percent_of_the_mean_size": 54.6, "mean_absolute_difference_in_changes_between_members_as_percent_of_their_mean_size": 60.0}, "rev-vdW-DF2 against r²SCAN+rVV10": {"on_each_member's_sign": {"agree": 3, "disagree": 0}, "on_each_pair's_order": {"agree": 3, "disagree": 0}, "mean_difference": 0.167, "mean_absolute_difference_as_percent_of_the_mean_size": 51.5, "mean_absolute_difference_in_changes_between_members_as_percent_of_their_mean_size": 40.0}, "ωB97M-V against r²SCAN+rVV10": {"on_each_member's_sign": {"agree": 3, "disagree": 0}, "on_each_pair's_order": {"agree": 2, "disagree": 0, "too_close_to_tell": 1}, "mean_difference": 0.25, "mean_absolute_difference_as_percent_of_the_mean_size": 77.3, "mean_absolute_difference_in_changes_between_members_as_percent_of_their_mean_size": 60.0}, "RPBE against r²SCAN+rVV10": {"on_each_member's_sign": {"agree": 3, "disagree": 0}, "on_each_pair's_order": {"agree": 1, "disagree": 2}, "mean_difference": 0.54, "mean_absolute_difference_as_percent_of_the_mean_size": 167.0, "mean_absolute_difference_in_changes_between_members_as_percent_of_their_mean_size": 255.0}}}, {"quantity": "the energy for the atom to leave with its ligands, in eV", "methods_and_checks": ["A model of a step in thermal atomic layer etching. Materials and reagents are varied systematically, so this pair needn't be a known or workable etch. Each value is the energy of its equation's right side less the left, so a large positive one is a very unfavourable step. What isn't in square brackets is a gas. Each gas is the one written molecule, though some would condense or form dimers, as those of Al and Ga do strongly. Plane-wave PAW DFT, with no zero-point terms. Learned potentials proposed the structures, r²SCAN+rVV10 converged them, and any other method is a single point on those. RPBE has no dispersion term, so can put a state that dispersion binds, as it does a large adsorbed molecule, far too high. This sort of step hasn't been checked against measurements on surfaces. With two or more ligands on the atom, one search alone can miss a far lower form. "], "members": [{"member": "MgCl₂", "note": "[Mg with 2 PF₃] → [vacancy] + MgCl₂(PF₃)₂. In r²SCAN+rVV10 the last PF₃'s uptake costs energy. Only forms that hold it on this Mg atom were counted, so that state may be a forced one, whose energy includes the cost of opening the site, or a lower form was missed. The bonds that tie the atom to the surface fall from 5 to 4. By a learned potential, the surface with 2 PF₃ on its Mg atom is metastable by about 0.9 eV.", "r²SCAN+rVV10": 2.61, "HSE06-D3(BJ)": 2.66, "rev-vdW-DF2": 2.33, "RPBE": 1.08, "ωB97M-V": 2.61}, {"member": "MnCl₂", "note": "[Mn with 2 PF₃] → [vacancy] + MnCl₂(PF₃)₂. With 2 PF₃, 1 of the surface's own Cl has gone to a new site, and that state's energy includes this, on which the methods can differ much. In r²SCAN+rVV10 the last PF₃'s uptake costs energy. Only forms that hold it on this Mn atom were counted, so that state may be a forced one, whose energy includes the cost of opening the site, or a lower form was missed. The bonds that tie the atom to the surface fall from 5 to 4. By a learned potential, the surface with 2 PF₃ on its Mn atom is metastable by about 0.8 eV.", "r²SCAN+rVV10": 2.26, "HSE06-D3(BJ)": 2.42, "rev-vdW-DF2": 1.7, "RPBE": 0.04, "ωB97M-V": 2.47}, {"member": "NiCl₂", "note": "[Ni with 2 PF₃] → [vacancy] + NiCl₂(PF₃)₂. With 2 PF₃, a form with a ligand on a neighbouring atom may lie lower. In r²SCAN+rVV10 another spin of the surface lies within 0.3 eV, which the other methods didn't calculate and may prefer. With 2 PF₃, 1 of the surface's own Cl has gone to a new site, and that state's energy includes this, on which the methods can differ much. In r²SCAN+rVV10 the last PF₃'s uptake costs energy. Only forms that hold it on this Ni atom were counted, so that state may be a forced one, whose energy includes the cost of opening the site, or a lower form was missed. The bonds that tie the atom to the surface fall from 5 to 4. The Ni ion's spin changes, on which methods differ much.", "r²SCAN+rVV10": 1.98, "HSE06-D3(BJ)": 2.01, "rev-vdW-DF2": 1.08, "RPBE": -0.58, "ωB97M-V": 2.21}], "agreement": {"margin": 0.03, "all methods but RPBE": {"on_each_member's_sign": {"agree": 3, "disagree": 0}, "on_each_pair's_order": {"agree": 3, "disagree": 0}}, "all methods": {"on_each_member's_sign": {"agree": 2, "disagree": 1}, "on_each_pair's_order": {"agree": 3, "disagree": 0}}, "HSE06-D3(BJ) against r²SCAN+rVV10": {"on_each_member's_sign": {"agree": 3, "disagree": 0}, "on_each_pair's_order": {"agree": 3, "disagree": 0}, "mean_difference": 0.08, "mean_absolute_difference_as_percent_of_the_mean_size": 3.5, "mean_absolute_difference_in_changes_between_members_as_percent_of_their_mean_size": 20.6}, "rev-vdW-DF2 against r²SCAN+rVV10": {"on_each_member's_sign": {"agree": 3, "disagree": 0}, "on_each_pair's_order": {"agree": 3, "disagree": 0}, "mean_difference": -0.58, "mean_absolute_difference_as_percent_of_the_mean_size": 25.4, "mean_absolute_difference_in_changes_between_members_as_percent_of_their_mean_size": 98.4}, "ωB97M-V against r²SCAN+rVV10": {"on_each_member's_sign": {"agree": 3, "disagree": 0}, "on_each_pair's_order": {"agree": 3, "disagree": 0}, "mean_difference": 0.147, "mean_absolute_difference_as_percent_of_the_mean_size": 6.4, "mean_absolute_difference_in_changes_between_members_as_percent_of_their_mean_size": 36.5}, "RPBE against r²SCAN+rVV10": {"on_each_member's_sign": {"agree": 2, "disagree": 1}, "on_each_pair's_order": {"agree": 3, "disagree": 0}, "mean_difference": -2.1, "mean_absolute_difference_as_percent_of_the_mean_size": 92.1, "mean_absolute_difference_in_changes_between_members_as_percent_of_their_mean_size": 163.5}}}, {"quantity": "the energy of the whole removal from this site, in eV", "methods_and_checks": ["A model of a step in thermal atomic layer etching. Materials and reagents are varied systematically, so this pair needn't be a known or workable etch. Each value is the energy of its equation's right side less the left, so a large positive one is a very unfavourable step. What isn't in square brackets is a gas. Each gas is the one written molecule, though some would condense or form dimers, as those of Al and Ga do strongly. Plane-wave PAW DFT, with no zero-point terms. Learned potentials proposed the structures, r²SCAN+rVV10 converged them, and any other method is a single point on those. RPBE has no dispersion term, so can put a state that dispersion binds, as it does a large adsorbed molecule, far too high. This sort of step hasn't been checked against measurements on surfaces. With two or more ligands on the atom, one search alone can miss a far lower form. "], "members": [{"member": "MgCl₂", "note": "[surface] + 2 PF₃ → [vacancy] + MgCl₂(PF₃)₂.", "r²SCAN+rVV10": 2.62, "HSE06-D3(BJ)": 2.78, "rev-vdW-DF2": 2.61, "RPBE": 1.86, "ωB97M-V": 2.88}, {"member": "MnCl₂", "note": "[surface] + 2 PF₃ → [vacancy] + MnCl₂(PF₃)₂.", "r²SCAN+rVV10": 2.03, "HSE06-D3(BJ)": 2.37, "rev-vdW-DF2": 1.78, "RPBE": 0.98, "ωB97M-V": 2.55}, {"member": "NiCl₂", "note": "[surface] + 2 PF₃ → [vacancy] + NiCl₂(PF₃)₂. The Ni ion's spin changes, on which methods differ much.", "r²SCAN+rVV10": 1.45, "HSE06-D3(BJ)": 1.9, "rev-vdW-DF2": 0.88, "RPBE": 0.32, "ωB97M-V": 2.25}], "agreement": {"margin": 0.03, "all methods but RPBE": {"on_each_member's_sign": {"agree": 3, "disagree": 0}, "on_each_pair's_order": {"agree": 3, "disagree": 0}}, "all methods": {"on_each_member's_sign": {"agree": 3, "disagree": 0}, "on_each_pair's_order": {"agree": 3, "disagree": 0}}, "HSE06-D3(BJ) against r²SCAN+rVV10": {"on_each_member's_sign": {"agree": 3, "disagree": 0}, "on_each_pair's_order": {"agree": 3, "disagree": 0}, "mean_difference": 0.317, "mean_absolute_difference_as_percent_of_the_mean_size": 15.6, "mean_absolute_difference_in_changes_between_members_as_percent_of_their_mean_size": 24.8}, "rev-vdW-DF2 against r²SCAN+rVV10": {"on_each_member's_sign": {"agree": 3, "disagree": 0}, "on_each_pair's_order": {"agree": 3, "disagree": 0}, "mean_difference": -0.277, "mean_absolute_difference_as_percent_of_the_mean_size": 13.6, "mean_absolute_difference_in_changes_between_members_as_percent_of_their_mean_size": 47.9}, "ωB97M-V against r²SCAN+rVV10": {"on_each_member's_sign": {"agree": 3, "disagree": 0}, "on_each_pair's_order": {"agree": 3, "disagree": 0}, "mean_difference": 0.527, "mean_absolute_difference_as_percent_of_the_mean_size": 25.9, "mean_absolute_difference_in_changes_between_members_as_percent_of_their_mean_size": 46.2}, "RPBE against r²SCAN+rVV10": {"on_each_member's_sign": {"agree": 3, "disagree": 0}, "on_each_pair's_order": {"agree": 3, "disagree": 0}, "mean_difference": -0.98, "mean_absolute_difference_as_percent_of_the_mean_size": 48.2, "mean_absolute_difference_in_changes_between_members_as_percent_of_their_mean_size": 31.6}}}, {"quantity": "the energy of the whole removal from the bulk crystal, in eV", "methods_and_checks": ["A model of a step in thermal atomic layer etching. Materials and reagents are varied systematically, so this pair needn't be a known or workable etch. Each value is the energy of its equation's right side less the left, so a large positive one is a very unfavourable step. What isn't in square brackets is a gas. Each gas is the one written molecule, though some would condense or form dimers, as those of Al and Ga do strongly. Plane-wave PAW DFT, with no zero-point terms. Learned potentials proposed the structures, r²SCAN+rVV10 converged them, and any other method is a single point on those. RPBE has no dispersion term, so can put a state that dispersion binds, as it does a large adsorbed molecule, far too high. This sort of step hasn't been checked against measurements on surfaces. With two or more ligands on the atom, one search alone can miss a far lower form. "], "members": [{"member": "MgCl₂", "note": "[Mg's share of the crystal] + 2 PF₃ → MgCl₂(PF₃)₂.", "r²SCAN+rVV10": 1.94, "HSE06-D3(BJ)": 2.08, "rev-vdW-DF2": 1.95, "RPBE": 1.4, "ωB97M-V": 2.19}, {"member": "MnCl₂", "note": "[Mn's share of the crystal] + 2 PF₃ → MnCl₂(PF₃)₂.", "r²SCAN+rVV10": 1.51, "HSE06-D3(BJ)": 1.77, "rev-vdW-DF2": 1.37, "RPBE": 0.77, "ωB97M-V": 1.94}, {"member": "NiCl₂", "note": "[Ni's share of the crystal] + 2 PF₃ → NiCl₂(PF₃)₂. The Ni ion's spin changes, on which methods differ much.", "r²SCAN+rVV10": 0.64, "HSE06-D3(BJ)": 1.16, "rev-vdW-DF2": 0.17, "RPBE": -0.18, "ωB97M-V": 1.4}], "agreement": {"margin": 0.03, "all methods but RPBE": {"on_each_member's_sign": {"agree": 3, "disagree": 0}, "on_each_pair's_order": {"agree": 3, "disagree": 0}}, "all methods": {"on_each_member's_sign": {"agree": 2, "disagree": 1}, "on_each_pair's_order": {"agree": 3, "disagree": 0}}, "HSE06-D3(BJ) against r²SCAN+rVV10": {"on_each_member's_sign": {"agree": 3, "disagree": 0}, "on_each_pair's_order": {"agree": 3, "disagree": 0}, "mean_difference": 0.307, "mean_absolute_difference_as_percent_of_the_mean_size": 22.5, "mean_absolute_difference_in_changes_between_members_as_percent_of_their_mean_size": 29.2}, "rev-vdW-DF2 against r²SCAN+rVV10": {"on_each_member's_sign": {"agree": 3, "disagree": 0}, "on_each_pair's_order": {"agree": 3, "disagree": 0}, "mean_difference": -0.2, "mean_absolute_difference_as_percent_of_the_mean_size": 15.2, "mean_absolute_difference_in_changes_between_members_as_percent_of_their_mean_size": 36.9}, "ωB97M-V against r²SCAN+rVV10": {"on_each_member's_sign": {"agree": 3, "disagree": 0}, "on_each_pair's_order": {"agree": 3, "disagree": 0}, "mean_difference": 0.48, "mean_absolute_difference_as_percent_of_the_mean_size": 35.2, "mean_absolute_difference_in_changes_between_members_as_percent_of_their_mean_size": 39.2}, "RPBE against r²SCAN+rVV10": {"on_each_member's_sign": {"agree": 2, "disagree": 1}, "on_each_pair's_order": {"agree": 3, "disagree": 0}, "mean_difference": -0.7, "mean_absolute_difference_as_percent_of_the_mean_size": 51.3, "mean_absolute_difference_in_changes_between_members_as_percent_of_their_mean_size": 21.5}}}]}